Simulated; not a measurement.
{"material": "amorphous Si₄₅Al₃₄Y₂₁ oxynitride with 12% N", "family": "silicate, aluminate and oxynitride glasses", "design": {"Al": 34, "Mg": 0, "Sr": 0, "La": 0, "Y": 21, "Sc": 0, "Ta": 0, "Ti": 0, "nitrogen": 12}, "nominal_atomic_percent": {"Si": 17.13, "Al": 12.94, "Y": 7.99, "O": 54.51, "N": 7.43}, "method": "One small cell of this glass, which a learned potential quenched from the melt. r²SCAN in the DFT code relaxed the atoms without spin, in a cell whose volume the potential had set, and HSE06 was run on the result. A gap lies between a cell's highest filled and lowest empty levels at Γ, so tail and defect states count. The formation energy is from the elements' crystals and O₂ and N₂ molecules, with no correction. The quench is many orders of magnitude faster than any real melt's, and the glass has no hydrogen or pores, so a deposited film may be denser or lighter. This composition may crystallise, unmix or lose nitrogen when it is really melted.", "check_against_measurements": "None of these values has been checked against measurements.", "atoms_in_the_cell": {"Al": 11, "N": 6, "O": 46, "Si": 14, "Y": 7}, "shows_crystalline_order": false, "formation_energy_ev_per_atom": -2.949, "r2scan_gap_ev": 4.432, "hse06_gap_ev": 5.392, "relaxation": {"converged": true, "steps": 7, "energy_change_ev": -0.082, "largest_force_left_ev_per_angstrom": 0.011}, "structure_from_the_learned_potential": {"cubic_cell_side_angstrom": 10.277, "positions_angstrom": {"Al": [[8.629, 2.386, 1.463], [5.376, 1.579, 1.234], [1.451, 6.209, 4.416], [0.845, 6.338, 9.492], [10.097, 0.299, 5.175], [1.249, 3.153, 8.915], [6.437, 7.487, 2.563], [2.505, 7.532, 6.545], [0.208, 0.492, 9.66], [0.065, 9.862, 2.034], [2.436, 9.521, 4.227]], "N": [[6.05, 1.196, 4.801], [5.3, 4.055, 4.132], [0.242, 4.701, 8.942], [9.818, 6.268, 0.573], [6.511, 9.172, 6.456], [4.487, 5.211, 9.43]], "O": [[0.748, 6.852, 2.941], [5.02, 0.518, 7.426], [9.556, 9.711, 8.477], [5.643, 4.228, 6.773], [2.373, 7.025, 9.794], [7.115, 1.474, 1.642], [10.237, 7.302, 8.215], [1.761, 8.927, 7.386], [9.813, 1.113, 0.996], [2.969, 5.275, 4.143], [4.487, 1.848, 2.712], [0.512, 9.21, 0.34], [8.355, 3.648, 0.237], [8.315, 3.552, 7.523], [6.807, 7.584, 0.777], [5.815, 9.154, 2.133], [1.952, 0.695, 9.248], [9.834, 9.021, 5.969], [2.266, 7.856, 4.82], [4.495, 8.056, 10.007], [1.871, 9.713, 2.538], [10.051, 1.988, 8.679], [5.13, 6.425, 2.845], [3.832, 7.029, 7.561], [7.148, 8.153, 4.092], [8.457, 5.981, 2.878], [2.451, 3.395, 10.164], [7.808, 4.558, 5.026], [7.492, 1.176, 8.056], [4.827, 0.125, 0.354], [3.68, 2.364, 5.36], [1.542, 0.452, 5.158], [1.599, 5.993, 6.32], [9.085, 8.436, 1.98], [8.982, 3.327, 2.897], [7.967, 5.751, 9.073], [5.916, 6.431, 5.488], [5.14, 2.923, 0.096], [3.929, 9.753, 5.249], [3.791, 4.483, 1.783], [8.199, 7.009, 6.471], [9.358, 1.537, 6.125], [9.521, 0.228, 3.528], [10.249, 5.025, 4.637], [6.703, 9.327, 9.303], [2.143, 3.026, 7.416]], "Si": [[4.873, 2.321, 4.222], [9.133, 4.956, 9.934], [6.998, 7.683, 5.678], [8.899, 4.643, 3.788], [6.228, 4.818, 5.369], [5.74, 8.93, 0.426], [8.817, 2.034, 7.537], [5.353, 0.026, 5.775], [0.115, 8.764, 7.44], [3.881, 6.737, 9.171], [9.655, 6.895, 2.147], [3.878, 4.032, 0.227], [4.295, 5.108, 3.164], [6.519, 10.154, 7.896]], "Y": [[7.339, 0.048, 3.359], [8.591, 8.021, 9.827], [9.514, 5.385, 6.851], [3.366, 4.372, 6.294], [2.708, 9.445, 0.392], [6.471, 4.09, 8.837], [2.707, 0.942, 6.986]]}}, "structure_relaxed_by_dft": {"cubic_cell_side_angstrom": 10.277, "positions_angstrom": {"Al": [[8.629, 2.387, 1.466], [5.369, 1.587, 1.225], [1.45, 6.232, 4.417], [0.847, 6.342, 9.514], [10.101, 0.285, 5.181], [1.256, 3.165, 8.9], [6.421, 7.496, 2.555], [2.516, 7.557, 6.546], [0.209, 0.487, 9.669], [0.082, 9.856, 2.045], [2.452, 9.531, 4.228]], "N": [[6.046, 1.19, 4.786], [5.265, 4.055, 4.134], [0.253, 4.706, 8.935], [9.812, 6.252, 0.582], [6.526, 9.177, 6.449], [4.468, 5.217, 9.419]], "O": [[0.746, 6.88, 2.946], [5.055, 0.548, 7.421], [9.558, 9.709, 8.489], [5.643, 4.204, 6.762], [2.374, 7.04, 9.797], [7.108, 1.477, 1.648], [10.225, 7.3, 8.228], [1.753, 8.928, 7.406], [9.8, 1.1, 1.002], [2.956, 5.289, 4.131], [4.482, 1.843, 2.706], [0.509, 9.212, 0.354], [8.362, 3.641, 0.234], [8.325, 3.559, 7.524], [6.784, 7.576, 0.759], [5.824, 9.17, 2.116], [1.95, 0.686, 9.248], [9.846, 9.009, 5.978], [2.276, 7.87, 4.82], [4.502, 8.061, 10.006], [1.885, 9.709, 2.54], [10.066, 1.989, 8.688], [5.098, 6.452, 2.836], [3.846, 7.077, 7.567], [7.132, 8.148, 4.092], [8.471, 5.975, 2.892], [2.453, 3.389, 10.145], [7.803, 4.558, 5.032], [7.505, 1.185, 8.068], [4.827, 0.136, 0.333], [3.675, 2.33, 5.346], [1.546, 0.433, 5.178], [1.619, 6.004, 6.316], [9.071, 8.427, 1.974], [8.963, 3.32, 2.914], [7.974, 5.742, 9.067], [5.915, 6.416, 5.496], [5.143, 2.942, 0.099], [3.932, 9.752, 5.29], [3.771, 4.489, 1.774], [8.203, 7.006, 6.458], [9.369, 1.517, 6.147], [9.522, 0.201, 3.539], [10.248, 5.029, 4.642], [6.718, 9.34, 9.308], [2.134, 3.002, 7.395]], "Si": [[4.864, 2.312, 4.211], [9.139, 4.942, 9.924], [7.0, 7.672, 5.675], [8.901, 4.64, 3.802], [6.22, 4.807, 5.36], [5.737, 8.944, 0.42], [8.834, 2.038, 7.551], [5.36, 0.036, 5.781], [0.111, 8.761, 7.453], [3.879, 6.751, 9.165], [9.656, 6.891, 2.158], [3.873, 4.037, 0.221], [4.276, 5.119, 3.157], [6.539, 10.16, 7.897]], "Y": [[7.343, 0.046, 3.355], [8.599, 8.003, 9.856], [9.53, 5.386, 6.846], [3.355, 4.337, 6.239], [2.687, 9.416, 0.374], [6.462, 4.104, 8.816], [2.699, 0.924, 6.996]]}}, "run_times": ["a learned potential's quench at 7 K/ps in LAMMPS, 4 melts to a run, 4 runs (402 atoms): 2,727 to 4,651 s each on 4 vCPUs (AMD EPYC, Intel Xeon).", "a learned potential's quench of 6 small cells in LAMMPS (79 atoms): 190 s on 4 vCPUs (AMD EPYC).", "r²SCAN relaxation, 6 runs (79 to 84 atoms): 26 to 62 s each on 16 vCPUs (Intel Xeon).", "r²SCAN single point, 6 runs (79 to 84 atoms): 8 to 13 s each on 16 vCPUs (Intel Xeon).", "HSE06 single point, 6 runs (79 to 84 atoms): 17 to 40 s each on 16 vCPUs (AMD EPYC, Intel Xeon)."]}